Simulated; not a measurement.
{"property": "local vibrational modes of a defect", "host": "rock-salt MgO", "formula": "MgO", "defect": "an interstitial O", "symbol": "O_i", "charge": "-2", "space_group_of_the_host": "Fm-3m", "series": ["Local modes of an interstitial atom in rock-salt MgO", "Local modes of O_i in rock-salt MgO, by charge", "Local modes of O_i(-2) across hosts"], "method": "Every value is calculated by DFT, and not measured, in the plane-wave PAW program VASP 6.6.1, and is in the meta-GGA r²SCAN unless it's under another method's name. The cell has 78 sites, on the lattice of r²SCAN in our DFT code, with one mean-value k-point, a cutoff of 500 eV and the PAW files Mg and O_GW_new. Its charge has a uniform background, and its forces no correction for that. Each run began with a rough one in PBEsol, from neutral atoms, whose mismatch in charge can set off a BRMIX warning there. The form and spin that it starts from were the lowest at this charge in HSE06, in a search of many sites, shapes and spins in our DFT code, in which this charge is stable for some Fermi levels. That leaves out states whose carrier spreads into the host's bands. Such a search misses a lower form in about 4% of cases. r²SCAN relaxed that start, and moved the light atom (O#1) by ±0.02 Å along three axes. The other force constants began as the perfect supercell's in r²SCAN, with guessed springs for new bonds. Those that a local mode needs were then calculated, by further moves along it, until at least 95% of it lay along calculated moves. That analysis is by our own code. To compare methods, the screened hybrid HSE06 and the GGAs PBEsol and RPBE were each set to relax the defect in that cell, and to move it there along the highest of those modes, up to three (only the highest of a degenerate set), allowing for a small change in their shape. All keep that one lattice. Each method's own would change its values. There is no dispersion term, spin–orbit coupling, temperature or zero-point expansion of the lattice.", "lab_check": "For modes of heavier atoms, r²SCAN passed a check against 45 measured lines in semiconductors, with none in an oxide. It found no mode for one. Its harmonic values of the rest were 2.0% off on average and 9% at worst, and its changes between defects in one host were 8% off, with the right sign in 269 of the 270 that were over 3%. HSE06 was about 2% off, and PBEsol and RPBE 3 to 4% too low. Over both H and heavier atoms, 45 isotope shifts were 4.6% off. Most of the measured lines were read in abstracts, reviews and tables, and no mode in a gap of the host's bands was among them.", "known_error": "In 95 defects in oxides, nitrides and other crystals with wide gaps, a cell of about twice this size changed local modes by 0.5% on average and 2.6% at most, but for one that relaxed otherwise. A 2×2×2 k-mesh changed those of about 120 defects by 0.2% on average and 3% at most. Harder PAW files at 950 eV changed 115 defects' modes by 0.5% on average and 7% at most. Moving every atom changed three defects' by at most 0.2%. A mode near a band's edge can count as local in one cell and not in another, and one can be missed if it's weakly localised, above all in a gap, or if it lies mostly on a displaced neighbour. Under 1,000 cm⁻¹ HSE06's values, which come from its forces, are now and then rough. ", "definitions": "A local mode here lies outside the perfect crystal's phonon bands (over 1% above their top, or in a gap and 2.5% clear of them), and has at least 30% of its kinetic energy on the light atoms and their neighbours. The defect's other atoms may have modes of their own, which are given apart, and only where they were calculated and lie over 2% above the bands. The point group is that of the atoms within about 3 Å of the defect, to 0.05 Å. Modes that it makes degenerate are given as one, at their mean, since the cell's shape and its k-points can split them, and can lower the point group too. Wavenumbers are harmonic unless they're called anharmonic, and are for each element's commonest isotope. Whether a mode shows in infrared absorption or Raman scattering isn't calculated. A light atom's force constants and own wavenumbers are with every other atom held, along its three principal axes, and aren't lines of a spectrum. Its quartiles are those of the wavenumbers among which its kinetic energy along that axis is shared once all atoms move. Inside the host's bands these are rough, since they rest mostly on the perfect crystal's force constants, and are no sharp lines. A small v is a vacancy.", "structure_in_r²SCAN": {"shape": "One O lies between the sites, with 4 Mg at 1.83 Å and 4 O at 2.31 Å.", "point_group": "Td", "atoms_Å": {"O#1": "0.000 0.000 0.000", "Mg#2": "-1.063 -1.052 1.058", "Mg#3": "1.060 1.053 1.061", "Mg#4": "-1.056 1.056 -1.062", "Mg#5": "1.058 -1.056 -1.059", "O#6": "-1.333 1.329 1.333", "O#7": "1.332 1.329 -1.333", "O#8": "-1.333 -1.329 -1.332"}, "largest_force_left_eV/Å": 0.009}, "electrons_in_r²SCAN": {"net_spin_μB": 0, "least_gap_within_one_spin_at_the_k_point_eV": 4.04, "energies_of_other_net_spins_above_it_unrelaxed_eV": {"2 μB": 4.6}}, "top_of_the_host's_phonon_bands_in_r²SCAN": "703 cm⁻¹, from the force constants of a perfect cell of 160 sites. Those lack the long-range field of the longest longitudinal optical waves, which may lie higher, or in a gap. Without that field a gap among the optical bands can also close, and a mode in it then isn't listed.", "local_modes": [{"r²SCAN_wavenumber_cm⁻¹": 831, "degeneracy": 3, "split_in_this_cell_into_cm⁻¹": [833, 832, 830], "lies": "18% above the host's phonon bands", "shares_of_its_kinetic_energy": {"O#1": 0.63, "Mg#2": 0.04, "Mg#3": 0.04, "Mg#4": 0.04, "Mg#5": 0.04, "O#8": 0.04, "O#6": 0.04, "O#7": 0.04}, "isotopes_in_r²SCAN": [{"change": "¹⁸O in place of ¹⁶O at O#1", "wavenumber_cm⁻¹": 802, "shift_cm⁻¹": -29.2}], "by_method_cm⁻¹": {"r²SCAN": 833, "HSE06": 830, "PBEsol": 813, "RPBE": 825}, "methods'_range_as_%_of_their_mean": 2.4}], "light_atoms_in_r²SCAN": [{"atom": "O#1", "neighbours_Å": {"Mg#2": 1.832, "Mg#3": 1.832, "Mg#5": 1.832, "Mg#4": 1.832}, "principal_axes": [{"axis": "-0.62 -0.08 -0.78", "force_constant_eV/Å²": 27.8, "own_wavenumber_cm⁻¹": 687, "quartiles_cm⁻¹": [290, 830, 830]}, {"axis": "-0.78 -0.01 0.63", "force_constant_eV/Å²": 27.7, "own_wavenumber_cm⁻¹": 686, "quartiles_cm⁻¹": [290, 830, 830]}, {"axis": "0.06 -1.00 0.05", "force_constant_eV/Å²": 27.4, "own_wavenumber_cm⁻¹": 683, "quartiles_cm⁻¹": [270, 830, 830]}]}], "bonds_by_method_Å": {"mean from O#1 to Mg#2, Mg#3, Mg#5 and Mg#4": {"r²SCAN": 1.832, "HSE06": 1.832, "PBEsol": 1.836, "RPBE": 1.836}}, "host_crystal": {"primitive_cell_Å": ["2.1019 -2.1019 0.0000", "-2.1019 0.0000 -2.1019", "2.1019 2.1019 0.0000"], "supercell_matrices": {"78 sites": [[-1, 3, 1], [1, 3, 4], [4, 3, 2]]}}, "run_times": ["r²SCAN relaxation, force constants and local modes, in VASP, in the small cell (79 atoms): 1,808 s on 16 vCPUs (Intel Xeon).", "HSE06 relaxation and displacements, in VASP, in the small cell (79 atoms): 301 s on 32 vCPUs (AMD EPYC).", "PBEsol relaxation and displacements, in VASP, in the small cell (79 atoms): 187 s on 16 vCPUs (AMD EPYC).", "RPBE relaxation and displacements, in VASP, in the small cell (79 atoms): 141 s on 16 vCPUs (Intel Xeon).", "r²SCAN single point at another spin, in VASP, in the small cell (79 atoms): 164 s on 16 vCPUs (AMD EPYC)."]}